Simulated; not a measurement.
{"material": "amorphous Si₅₉Al₂₉Y₇Ti₅ oxynitride with 28% N", "family": "silicate, aluminate and oxynitride glasses", "design": {"Al": 29, "Mg": 0, "Sr": 0, "La": 0, "Y": 7, "Sc": 0, "Ta": 0, "Ti": 5, "nitrogen": 28}, "nominal_atomic_percent": {"Si": 22.72, "Al": 11.17, "Y": 2.7, "Ti": 1.93, "O": 44.27, "N": 17.22}, "method": "One small cell of this glass, which a learned potential quenched from the melt. r²SCAN in the DFT code relaxed the atoms without spin, in a cell whose volume the potential had set, and HSE06 was run on the result. A gap lies between a cell's highest filled and lowest empty levels at Γ, so tail and defect states count. The formation energy is from the elements' crystals and O₂ and N₂ molecules, with no correction. The quench is many orders of magnitude faster than any real melt's, and the glass has no hydrogen or pores, so a deposited film may be denser or lighter. This composition may crystallise, unmix or lose nitrogen when it is really melted.", "check_against_measurements": "None of these values has been checked against measurements.", "atoms_in_the_cell": {"Al": 9, "N": 13, "O": 35, "Si": 17, "Ti": 2, "Y": 2}, "shows_crystalline_order": false, "formation_energy_ev_per_atom": -2.501, "r2scan_gap_ev": 2.329, "hse06_gap_ev": 3.483, "relaxation": {"converged": true, "steps": 8, "energy_change_ev": -0.131, "largest_force_left_ev_per_angstrom": 0.052}, "structure_from_the_learned_potential": {"cubic_cell_side_angstrom": 9.939, "positions_angstrom": {"Al": [[8.189, 3.083, 3.412], [0.8, 4.058, 2.024], [4.677, 1.897, 6.217], [6.324, 7.004, 7.865], [1.689, 5.049, 6.45], [0.819, 7.325, 5.503], [3.672, 3.153, 1.828], [8.075, 8.086, 5.664], [8.78, 6.103, 3.265]], "N": [[5.829, 8.782, 7.669], [9.289, 9.13, 0.586], [2.232, 9.002, 1.654], [0.77, 7.214, 7.328], [2.99, 4.84, 7.723], [3.897, 4.222, 0.379], [9.771, 4.786, 7.244], [5.42, 6.119, 6.391], [1.301, 3.897, 0.21], [7.017, 0.671, 9.812], [8.776, 9.821, 5.593], [7.482, 4.757, 3.555], [7.966, 2.091, 7.424]], "O": [[3.704, 2.086, 4.723], [6.67, 7.919, 4.714], [8.869, 2.456, 9.859], [5.539, 5.53, 8.675], [4.958, 6.172, 3.629], [5.068, 3.403, 6.922], [8.177, 7.145, 2.02], [8.603, 2.49, 5.061], [2.073, 6.188, 5.121], [2.24, 3.289, 2.948], [7.323, 1.701, 2.613], [4.543, 9.15, 2.758], [4.247, 8.27, 5.304], [1.591, 9.067, 9.04], [6.216, 1.254, 5.458], [9.537, 2.843, 2.346], [0.917, 1.198, 0.6], [6.096, 5.386, 1.319], [3.34, 7.891, 7.628], [3.881, 1.407, 1.653], [9.183, 6.997, 4.802], [0.429, 5.55, 2.765], [6.926, 7.87, 9.696], [2.21, 6.469, 9.598], [6.465, 3.322, 9.529], [4.617, 9.293, 0.1], [3.884, 0.528, 6.9], [1.229, 8.757, 4.605], [1.176, 1.293, 4.566], [0.816, 2.225, 7.993], [5.069, 3.559, 2.88], [9.072, 6.508, 9.466], [8.009, 7.041, 7.196], [9.45, 0.159, 2.96], [1.488, 3.514, 5.559]], "Si": [[5.953, 4.968, 2.899], [9.369, 6.323, 7.879], [5.527, 4.544, 0.073], [8.423, 7.665, 0.541], [1.994, 7.633, 8.445], [0.58, 2.487, 9.569], [6.094, 9.3, 9.304], [2.16, 2.538, 4.449], [5.382, 7.031, 5.012], [3.75, 9.696, 1.414], [0.138, 0.057, 4.424], [7.441, 2.097, 9.039], [1.025, 9.457, 0.567], [7.803, 1.279, 5.943], [4.642, 4.911, 7.264], [2.568, 4.848, 9.416], [4.326, 8.931, 6.891]], "Ti": [[8.713, 0.969, 1.432], [9.645, 3.047, 6.76]], "Y": [[2.882, 7.677, 3.418], [5.42, 1.127, 3.354]]}}, "structure_relaxed_by_dft": {"cubic_cell_side_angstrom": 9.939, "positions_angstrom": {"Al": [[8.205, 3.086, 3.414], [0.797, 4.065, 2.017], [4.655, 1.895, 6.244], [6.312, 6.993, 7.856], [1.673, 5.125, 6.471], [0.842, 7.352, 5.493], [3.669, 3.145, 1.815], [8.081, 8.088, 5.658], [8.783, 6.116, 3.263]], "N": [[5.821, 8.771, 7.657], [9.279, 9.145, 0.605], [2.234, 9.004, 1.627], [0.816, 7.061, 7.307], [2.98, 4.842, 7.724], [3.916, 4.211, 0.373], [9.69, 4.751, 7.288], [5.417, 6.09, 6.39], [1.306, 3.883, 0.216], [6.994, 0.677, 9.806], [8.757, 9.828, 5.593], [7.503, 4.764, 3.54], [7.965, 2.102, 7.426]], "O": [[3.687, 2.152, 4.757], [6.695, 7.844, 4.715], [8.883, 2.419, 9.876], [5.534, 5.526, 8.685], [4.961, 6.161, 3.628], [5.075, 3.377, 6.979], [8.167, 7.167, 2.032], [8.592, 2.471, 5.057], [2.088, 6.227, 5.088], [2.253, 3.323, 2.946], [7.331, 1.711, 2.604], [4.551, 9.17, 2.735], [4.27, 8.254, 5.288], [1.522, 8.993, 9.008], [6.194, 1.248, 5.47], [9.57, 2.824, 2.372], [0.947, 1.177, 0.571], [6.097, 5.412, 1.321], [3.319, 7.874, 7.601], [3.901, 1.41, 1.635], [9.208, 7.015, 4.805], [0.418, 5.557, 2.742], [6.929, 7.875, 9.692], [2.224, 6.444, 9.628], [6.511, 3.34, 9.569], [4.603, 9.284, 0.076], [3.862, 0.509, 6.888], [1.236, 8.797, 4.604], [1.165, 1.345, 4.558], [0.808, 2.226, 7.987], [5.092, 3.549, 2.847], [9.096, 6.529, 9.497], [8.012, 7.049, 7.208], [9.433, 0.157, 2.982], [1.442, 3.59, 5.543]], "Si": [[5.972, 4.966, 2.895], [9.34, 6.304, 7.905], [5.55, 4.55, 0.083], [8.405, 7.679, 0.554], [2.002, 7.569, 8.448], [0.585, 2.482, 9.557], [6.09, 9.302, 9.294], [2.147, 2.601, 4.46], [5.384, 6.999, 5.011], [3.753, 9.705, 1.394], [0.135, 0.099, 4.443], [7.458, 2.098, 9.052], [1.014, 9.441, 0.534], [7.784, 1.297, 5.947], [4.64, 4.892, 7.283], [2.581, 4.816, 9.414], [4.313, 8.915, 6.878]], "Ti": [[8.742, 0.954, 1.469], [9.647, 3.05, 6.75]], "Y": [[2.881, 7.726, 3.398], [5.425, 1.161, 3.35]]}}, "run_times": ["a learned potential's quench at 7 K/ps in LAMMPS, 4 melts to a run, 4 runs (397 to 400 atoms): 5,214 to 5,446 s each on 4 vCPUs (AMD EPYC).", "a learned potential's quench of 6 small cells in LAMMPS (78 atoms): 355 s on 4 vCPUs (AMD EPYC).", "r²SCAN relaxation, 6 runs (78 to 80 atoms): 28 to 63 s each on 16 vCPUs (Intel Xeon).", "r²SCAN single point, 6 runs (78 to 80 atoms): 9 to 13 s each on 16 vCPUs (Intel Xeon).", "HSE06 single point, 6 runs (78 to 80 atoms): 20 to 30 s each on 16 vCPUs (AMD EPYC, Intel Xeon)."]}